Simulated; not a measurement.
{"formula": "NiPd2Pt2", "space_group": "I4/mmm", "property": "orbital make-up of the electronic states", "method": {"name": "r²SCAN, with Löwdin's projections of the states", "program": "our DFT code", "known_error": "In our tests on 61 crystals, our DFT code and VASP agreed within 0.05 eV on a centre and 1 point on a share nine times in ten, but another choice of orbitals often changes a share by 10 to 60% of itself, and typically moves a centre by 0.1 eV, or by 0.3 for an early metal's d and 0.7 for a metal's p."}, "notes": ["Our DFT code projects the states on free atoms' orbitals, made orthogonal by Löwdin's method, and our own script averages over energy, so counts and shares are approximate.", "A shell's centre is the mean energy of the middle 80% of its filled states, over all its element's atoms, and its marks are the means around their 10% and 90% points. Its count includes its share of the bonds, so a formally empty shell has one too.", "Energies are from the Fermi level, and states are counted down to −12 eV. A shell may have gaps between its marks, so its centre is a mean and needn't be a level. Weight in a distant band can pull a mark far out, and the centre too.", "Densities of states are of both spins, and are converged to about 5%, except beside narrow peaks and in dips. Those at the Fermi level are averaged over about 0.1 eV, so beside a steep edge they take in its tail.", "The rest of the states lies in shells that aren't named, such as most elements' outer s, or in no orbital, as between the atoms. Most metals' empty p shells aren't projected on, so their neighbours' counts and shares take in part of that weight.", "These states are calculated without spin–orbit coupling, which would split Pt 5d.", "The remaining notes are on the crystal's structure and ground state.", "r²SCAN can give a metal moments that are too large, or that the real one lacks, and can choose the wrong order."], "structure": {"cell": {"a": 2.737, "c": 19.079}, "sites": [["Ni", "2a", 0, 0, 0], ["Pd", "4e", 0, 0, 0.1972], ["Pt", "4e", 0, 0, 0.4093]], "relaxed_in": "r²SCAN", "starting_structure": "a guess, made by putting other elements into another crystal's structure, and relaxing or resizing it with learned potentials"}, "values": {"filled_shells": {"Ni 3d": {"electrons_per_atom": 8.6, "centre_eV": -2.32, "lower_mark_eV": -4.7, "upper_mark_eV": -0.7}, "Pd 4d": {"electrons_per_atom": 9.3, "centre_eV": -2.56, "lower_mark_eV": -4.9, "upper_mark_eV": -0.5}, "Pt 5d": {"electrons_per_atom": 9.0, "centre_eV": -3.4, "lower_mark_eV": -5.7, "upper_mark_eV": -0.8}}, "states_at_the_fermi_level_per_eV_per_atom": 0.83, "mean_states_per_eV_per_atom_in_ranges_from_the_fermi_level": {"−1.5 to 0 eV": 1.64, "−0.3 to 0 eV": 1.19, "0 to 0.3 eV": 0.81, "0 to 1.5 eV": 0.56}, "shares_at_the_fermi_level_percent": {"Pd 4d": 43, "Pt 5d": 30, "Ni 3d": 17, "the rest": 10}, "states_at_the_fermi_level_per_eV_per_atom_of_its_element": {"Ni 3d": 0.69, "Pd 4d": 0.89, "Pt 5d": 0.63}}, "ground_state": {"method": "r²SCAN", "program": "our DFT code", "energy_above_hull_meV_per_atom": 0, "magnetic_order": "ferromagnetic"}, "notes_on_the_results": {"notes": ["Within 1.5 eV of the Fermi level the density of states, per eV and atom and averaged over about 0.1 eV, is highest (1.88) at −1.25 eV. Within 1.5 eV of the Fermi level it is lowest (0.25) at the upper end of that range."]}, "run_times": {"this_property": ["Our DFT code, r²SCAN single point with density of states, 2 runs (5 atoms, 24×24×24 k-mesh for the density of states, spin-polarised): 54 s (13×13×13 k-mesh) and 89 s (20×20×20 k-mesh) on 16 vCPUs (AMD EPYC)."]}}